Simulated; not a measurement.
{"material": "Fd-3m LaMg₂(111) on R3m MoS₂(0001)", "family": "metals on semiconductors and insulators", "design": {"substrate": "MoS2 R3m", "film": "LaMg2", "fit": 1}, "method": "One abrupt interface between two stoichiometric slabs in vacuum, at 0 K, with the film strained to the substrate. Indices are on the axes of each space group's standard setting. Each crystal was relaxed beforehand in r²SCAN+rVV10 in VASP. The learned potential PET-MAD ranked its faces and endings, and with D3 chose the arrangement, and but for magnetic metals and some other magnets set the film's thinning and inner displacements and each slab's far face, which DFT holds as they are. r²SCAN+rVV10 in our DFT code (PAW, 480 eV, dipole correction) relaxed up to 6 Å on each side of the interface, and the same atoms of each slab alone, for up to three pairs of endings. The values are those of the pair with the highest work of separation less the cost of its two cuts, which is the potential's less what the bare slabs gain in DFT. Band edges are those of the unstrained bulk crystals in HSE06, plus any spin–orbit shift from r²SCAN in VASP, lined up by the atoms' potentials in each slab's middle, and followed to the interface along any field there.", "check_against_measurements": {"summary": "The barriers were compared with published measurements on 249 pairs, whatever face was measured and with a pair's two barriers related by its measured gap, and were 0.45 eV off for electrons and 0.53 for holes (root mean square), with the largest misses on wide gaps. Their differences between two substrates under one metal beat predicting none, though for electrons only narrowly without the gaps of over 5 eV, but those between two metals on one substrate didn't: they were 0.44 eV off against 0.38, though 70% of those measured at 0.2 eV or more had the right sign. The works were compared with those of 62 pairs, mostly from liquid drops on ceramics or glass and then raised by 28% (the median by which the solid metals' calculated surface energies exceed their liquids' measured surface tensions), and were 0.76 J/m² too high on average, most of all on nitrides, SiC and diamond, and their differences were worse than predicting none (1.04 against 0.54 J/m²). The dipole is unchecked. Where two metals' barriers were calculated to differ by 0.65 eV or more, the measured difference was typically a third of that, so a ranking of metals is the calculation's, and may not hold in real contacts. The 25 electron barriers that were calculated at 0.6 eV or less, with 1.5 eV or more for holes, were 0.5 eV too low on average. About a fifth of the library was added after this comparison: most of its magnets, ordered alloys and semimetals, every crystal of over 24 atoms, and those with Pr, Nd or a noble gas. Eleven electron barriers with those metals, seven of them Cr's, were then 0.77 eV off, or 0.43 without Cr on BN, which was 2.2 eV too low. Three more were stopped unfinished.", "properties": {"electron barrier": {"bar": "missed, with an error in a change of substrate of 0.63 eV, against a bar of 0.40 and 1.31 for predicting no change", "least_change_taken_as_resolved": "0.65 eV"}, "hole barrier": {"bar": "missed, with an error in a change of substrate of 0.80 eV, against a bar of 0.40 and 1.71 for predicting no change", "least_change_taken_as_resolved": "0.8 eV"}}, "failed": {"a barrier's change between two metals on one substrate": "an error of 0.44 eV, against a bar of 0.40 and 0.38 for predicting no change", "work of separation": "an error in a change of 1.04 J/m², against a bar of 0.45 and 0.54 for predicting no change"}}, "known_limit": "Against measurements of liquid metals on crystals with a gap, this method's works of separation did worse than predicting no change. They are those of ideal, clean faces, and can be many times the measured ones, above all on diamond, SiC and nitrides. Our DFT code often warns that a k-mesh, which is shifted off Γ, lacks the crystal's symmetry. For 107 bulk crystals with that warning, the HSE06 gaps were within 0.1 eV of VASP's. Its effect on the slabs is untested.", "warnings": ["Nothing tests how far the two crystals would react in time, or whether this interface could be grown. Other faces, endings or oxygen contents can give very different values."], "substrate": {"formula": "MoS2", "space_group": "R3m", "lattice_lengths_A": [3.178, 3.178, 18.608], "face": "(0001)", "cells_in_the_ending": 1, "outer_planes_before_relaxing": "S, Mo at 1.6 Å", "on_the_relaxed_bare_face": "each element's outermost atom lies at a depth of 0.0 Å for S and 1.6 Å for Mo", "hse06_gap_eV": 1.41, "r2scan_rvv10_gap_without_spin_orbit_coupling_eV": 1.02, "spin_orbit_coupling_included": true, "bare_ionisation_energy_eV": 5.74, "bare_electron_affinity_eV": 4.33}, "film": {"formula": "LaMg2", "space_group": "Fd-3m", "lattice_lengths_A": [8.759, 8.759, 8.759], "face": "(111)", "cells_in_the_ending": 1, "outer_planes_before_relaxing": "La, Mg at 0.6 Å, La at 1.3 Å", "on_the_relaxed_bare_face": "each element's outermost atom lies at a depth of 0.0 Å for La and 0.3 Å for Mg", "note": "The lattice lengths are the unstrained crystal's, and the bare levels the strained film's.", "bare_work_function_eV": 3.14}, "fit": "1 cell of LaMg₂(111) on 4 of MoS₂(0001), with [01-1] along [1-210], in 35.0 Å² and 66 atoms; the film is strained by +2.6% and +2.6% in the plane and −2.0% along its normal", "values": {"electron_barrier_eV": 0.46, "hole_barrier_eV": 0.95, "work_of_separation_J_per_m2": 1.42, "shortest_distance_across_A": 2.57, "interface_dipole_eV": -1.64}, "standard_errors": {}, "definitions": {"electron_barrier_eV": "The substrate's conduction edge less the Fermi level.", "hole_barrier_eV": "The Fermi level less the substrate's valence edge.", "work_of_separation_J_per_m2": "The energy to part the interface into two relaxed slabs, with the film still strained.", "shortest_distance_across_A": "The shortest distance between an atom of the substrate and one of the film.", "interface_dipole_eV": "How far joining raises the film's levels against the substrate's, from where a common vacuum level puts them."}, "search": ["the learned potential PET-MAD, with D3's dispersion, relaxed 32 placings of 2 pairs of endings, and has a work of separation of 1.47 J/m² for this one", "MoS₂ ends, before relaxing and in one cell of its face, in S, Mo at 1.6 Å", "LaMg₂ ends, before relaxing and in one cell of its face, in La, Mg at 0.6 Å, La at 1.3 Å"], "other_endings": ["in the same DFT with LaMg₂ ending in Mg₃, La at 1.9 Å, Mg at 2.5 Å, which ranks 0.60 J/m² behind: electron barrier 0.52 eV, hole barrier 0.89 eV, dipole −1.10 eV and work of separation 0.81 J/m², with a bare work function of 3.75 eV for LaMg₂ and Mg–S nearest across (its joined cell's furthest atom, of Mg, moved 0.16 Å)"], "bonding": "shortest distance across 2.57 Å (Mg–S, the film's atom first); contacts within 1.17 times their covalent radii and 0.7 Å of both atoms' shortest: Mg–S 2.9 per nm² at 2.57 Å, La–S 17.2 per nm² at 2.87–3.11 Å", "structure": {"cell_A": [[6.355, 0.0, 0.0], [-3.178, 5.504, 0.0], [0.0, 0.0, 50.4]], "symbols": "S Mo S S Mo S S Mo S S Mo S S Mo S S Mo S S Mo S S Mo S S Mo S S Mo S S Mo S S Mo S S Mo S S Mo S S Mo S S Mo S Mg Mg Mg La Mg La Mg Mg Mg La Mg La Mg Mg Mg La Mg La", "substrate_atoms": 48, "positions_from_the_learned_potential_A": [[1.59, 0.93, 7.02], [1.59, 2.76, 8.57], [1.59, 0.93, 10.12], [-0.0, 0.0, 13.16], [-0.0, 1.83, 14.71], [0.0, 0.0, 16.27], [-0.0, 1.83, 19.36], [1.59, 0.92, 20.92], [0.0, 1.83, 22.47], [1.59, 0.91, 25.45], [1.59, 2.75, 27.02], [1.59, 0.91, 28.56], [-0.0, 3.68, 7.02], [3.18, 0.01, 8.57], [-0.0, 3.68, 10.12], [4.77, 2.75, 13.16], [-1.59, 4.59, 14.71], [-1.59, 2.75, 16.27], [-1.59, 4.59, 19.36], [-0.0, 3.67, 20.92], [-1.59, 4.59, 22.47], [-0.01, 3.66, 25.47], [0.01, 5.49, 27.02], [0.06, 3.7, 28.63], [4.76, 0.93, 7.02], [-1.59, 2.76, 8.57], [4.76, 0.93, 10.12], [3.18, 0.0, 13.16], [3.18, 1.83, 14.71], [3.18, 0.0, 16.27], [3.18, 1.83, 19.36], [4.77, 0.92, 20.92], [3.18, 1.83, 22.47], [4.77, 0.92, 25.47], [-1.58, 2.75, 27.07], [4.77, 0.85, 28.63], [3.18, 3.68, 7.02], [-0.0, 0.01, 8.57], [3.18, 3.68, 10.12], [1.59, 2.75, 13.16], [1.59, 4.59, 14.71], [1.59, 2.75, 16.27], [1.59, 4.59, 19.36], [3.18, 3.67, 20.92], [1.59, 4.59, 22.47], [3.19, 3.66, 25.47], [3.18, 5.49, 27.02], [3.13, 3.7, 28.63], [1.59, 2.75, 43.38], [0.01, 5.5, 43.38], [-3.17, 5.5, 43.38], [-1.58, 2.75, 41.67], [1.6, 4.59, 40.99], [1.59, 0.92, 40.44], [4.78, 0.93, 38.56], [3.19, 3.68, 38.57], [0.01, 3.67, 38.56], [1.6, 0.92, 36.74], [-1.58, 2.76, 36.08], [1.59, 4.59, 35.42], [-1.58, 4.62, 33.66], [0.03, 1.82, 33.66], [3.15, 1.82, 33.67], [1.58, 4.59, 31.41], [1.59, 0.92, 31.2], [4.76, 2.75, 30.8]], "relaxed_positions_A": [[1.59, 0.93, 7.02], [1.59, 2.76, 8.57], [1.59, 0.93, 10.12], [0.0, 0.0, 13.16], [0.0, 1.83, 14.71], [0.0, 0.0, 16.27], [0.0, 1.83, 19.36], [1.59, 0.92, 20.92], [0.0, 1.83, 22.47], [1.59, 0.92, 25.47], [1.59, 2.71, 27.05], [1.59, 0.92, 28.61], [-0.0, 3.68, 7.02], [3.18, 0.01, 8.57], [-0.0, 3.68, 10.12], [4.77, 2.75, 13.16], [-1.59, 4.59, 14.71], [-1.59, 2.75, 16.27], [-1.59, 4.59, 19.36], [0.0, 3.67, 20.92], [-1.59, 4.59, 22.47], [-0.03, 3.65, 25.55], [-0.04, 5.52, 27.05], [0.07, 3.71, 28.71], [4.76, 0.93, 7.02], [-1.59, 2.76, 8.57], [4.76, 0.93, 10.12], [3.18, 0.0, 13.16], [3.18, 1.83, 14.71], [3.18, 0.0, 16.27], [3.18, 1.83, 19.36], [4.77, 0.92, 20.92], [3.18, 1.83, 22.47], [4.77, 0.95, 25.55], [-1.59, 2.75, 27.16], [4.77, 0.83, 28.71], [3.18, 3.68, 7.02], [-0.0, 0.01, 8.57], [3.18, 3.68, 10.12], [1.59, 2.75, 13.16], [1.59, 4.59, 14.71], [1.59, 2.75, 16.27], [1.59, 4.59, 19.36], [3.18, 3.67, 20.92], [1.59, 4.59, 22.47], [3.21, 3.65, 25.55], [3.22, 5.53, 27.05], [3.11, 3.71, 28.71], [1.57, 2.75, 43.41], [-0.01, 5.5, 43.41], [-3.19, 5.5, 43.41], [-1.61, 2.75, 41.7], [1.58, 4.59, 41.02], [1.57, 0.92, 40.47], [4.76, 0.93, 38.59], [3.17, 3.68, 38.59], [-0.01, 3.68, 38.59], [1.58, 0.92, 36.77], [-1.6, 2.76, 36.11], [1.59, 4.59, 35.38], [-1.59, 4.62, 33.66], [0.03, 1.82, 33.66], [3.15, 1.82, 33.66], [1.59, 4.59, 31.27], [1.59, 0.92, 31.18], [4.77, 2.75, 30.85]], "largest_force_eV_per_A": 0.066}, "run_times": ["structure search with the learned potential PET-MAD and D3 (66 atoms): 108 s on 16 vCPUs (AMD EPYC).", "r²SCAN+rVV10 potentials and edges of a bulk crystal in our DFT code (3 atoms): 9 s on 16 vCPUs (AMD EPYC).", "HSE06 band edges of a bulk crystal in our DFT code (3 atoms): 17 s on 16 vCPUs (AMD EPYC).", "r²SCAN+rVV10 relaxation of a slab in our DFT code, 5 runs (18 to 66 atoms): 34 to 828 s each on 16 vCPUs (Intel Xeon).", "r²SCAN+rVV10 single point of a slab in our DFT code, 5 runs (18 to 66 atoms): 28 to 137 s each on 16 vCPUs (AMD EPYC, Intel Xeon)."]}